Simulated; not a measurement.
{"formula": "Fr3FeH6", "space_group": "Fm-3m", "property": "magnetic ground state among collinear orders", "method": {"name": "r²SCAN", "program": "dft", "known_error": "On insulators without a U in our tests, it told rightly whether a magnet has a net moment or is an antiferromagnet in 124 of 135, missed measured ordered moments by 0.4 μB on average, and gave an order to 9 of 22 that really have none."}, "notes": ["The moments are spins alone, and a site's is that within a sphere whose radius is about 0.4 of its atom's shortest bond.", "The values with spin–orbit coupling rest on a further run, with no atom moved and the spins started along c. All the others leave it out.", "Nearly all the compounds of Fr from which the hull is built are copies of like elements' compounds, so a missing competing phase is likelier than usual."], "caution": "Some of these results are doubtful; see the notes after them.", "values": {"magnetic_order": "ferromagnetic", "kind_of_order_is_decided_in_this_method": false, "net_moment_μB_per_formula_unit": 1.0, "magnetisation_T": 0.06, "site_moments_μB": {"Fe": 0.88}, "with_spin_orbit": {"sizes_of_spin_moments_μB": {"Fe": 0.88}, "net_spin_moment_μB_per_formula_unit": 1.0}, "without_it_on_the_same_k_points": {"sizes_of_spin_moments_μB": {"Fe": 0.88}, "net_spin_moment_μB_per_formula_unit": 1.0}, "list_of_orders_from_another_structure_or_filling": [{"order": "spins opposed in 2/3 of the Fe–Fe pairs at 6.50 Å", "energy_meV_per_magnetic_atom": -365}, {"order": "spins opposed in half of the Fe–Fe pairs at 6.50 Å", "energy_meV_per_magnetic_atom": -103}, {"order": "parallel spins", "energy_meV_per_magnetic_atom": 0}, {"order": "no moments", "energy_meV_per_magnetic_atom": 424}]}, "structure": {"cell": {"a": 9.202}, "sites": [["Fr", "4a", 0, 0, 0], ["Fr", "8c", 0.25, 0.25, 0.25], ["Fe", "4b", 0.5, 0.5, 0.5], ["H", "24e", 0.324, 0, 0]], "relaxed_in": "r²SCAN", "starting_structure": "a guess, made by putting other elements into another crystal's structure, with its cell estimated from like compounds, by learned potentials and a fit to DFT's volumes"}, "ground_state": {"method": "r²SCAN", "program": "dft", "energy_above_hull_meV_per_atom": 0}, "notes_on_the_results": {"notes": ["By their coarse meshes of k-points, the list's energies can be several meV off.", "The magnetic order is undecided, since no other order was obtained on this structure. The values are for the one that reached it.", "This is the lowest state found from seven collinear starts. The list's distances and energies, per Fe, are from rougher runs with fewer k-points, on the structure to which parallel spins first relaxed. With the two compared states relaxed and with the full k-points, the lowest of them no longer lies lower. In the list, the states at −103, 0 and +424 are metals.", "Parallel spins gain 367 meV per Fe by a distortion that changes the crystal's symmetry, to which an opposed start led. No other order was obtained there, so none is compared with it.", "A distortion to a lower symmetry strains the crystal by up to 0.3%, which is averaged out in the structure that is given.", "The list is from before parallel spins gained 367 meV per Fe, so its differences hold much of that gain, and aren't couplings of the spins.", "Without a U, the gap in r²SCAN of a compound with moments on an open d shell can be several times too narrow."]}}